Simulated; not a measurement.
{"formula": "GaF3·3H2O", "space_group": "R3m", "property": "effective masses", "method": {"name": "r²SCAN+rVV10 without spin–orbit coupling or phonons, as the bare bands' conductivity masses, averaged over each edge's carriers at 300 K", "program": "The DFT code and BoltzTraP2 26.3.1"}, "notes": ["A carrier's mass is the harmonic mean over directions.", "The distance to the next band is the least at one k-point, among the states within 0.1 eV of the edge.", "Coordinates of k are in the reciprocal axes of the conventional cell.", "The remaining notes are on the crystal's structure and ground state.", "In a crystal of molecules, the gap in r²SCAN+rVV10 was typically 35 to 45% narrower than by G₀W₀ in our tests."], "caution": "Some of these results are doubtful; see the notes after them.", "values": {"electron_mass_mₑ": 0.53, "electron_masses_by_direction_mₑ": {"in the ab plane": 0.51, "along c": 0.57}, "electron_density_of_states_mass_mₑ": 0.52, "effective_density_of_conduction_states_at_300_K_per_cm3": 9.5e+18, "conduction_bottom_at": "Γ", "distance_to_the_next_conduction_band_eV": 4.58, "hole_mass_mₑ": 6.0, "hole_masses_by_direction_mₑ": {"in the ab plane": 17, "along c": 2.6}, "hole_density_of_states_mass_mₑ": 17, "effective_density_of_valence_states_at_300_K_per_cm3": 1.7e+21, "valence_top_at": "zone-boundary point k = (0.5, 0.5, 0)", "distance_to_the_next_valence_band_eV": 0.0}, "structure": {"cell": {"a": 7.169, "c": 7.541}, "sites": [["Ga", "3a", 0, 0, 0], ["O", "9b", 0.1271, 0.8729, 0.1541], ["H", "18c", 0.0583, 0.3435, 0.1646], ["F", "9b", 0.2072, 0.7928, 0.5264]], "relaxed_in": "r²SCAN+rVV10", "starting_structure": "a guess, made by putting other elements into another crystal's structure, and relaxing or resizing it with learned potentials"}, "ground_state": {"method": "r²SCAN+rVV10", "program": "dft", "energy_above_hull_meV_per_atom": 0, "magnetic_order": "none"}, "notes_on_the_results": {"on_the_method": {"known_error": "We have no test on crystals of molecules or on bands as narrow as its holes', whose masses depend strongly on the functional, and whose real carriers often hop as small polarons."}}, "run_times": {"this_property": ["r²SCAN+rVV10 single point with band energies (13 atoms, 108 k-points, bands at 72 k-points): 12 s on 4 vCPUs (Intel Xeon).", "r²SCAN+rVV10 single point with band energies, 4 runs (13 atoms, 108 k-points): from 7 s to 16 s (both of those: bands at 320 k-points) on 16 vCPUs (Intel Xeon), summing to 41 s.", "BoltzTraP2, band interpolation and Boltzmann transport (13 atoms, 3 bands, 418 irreducible k-points): 4 s on 4 vCPUs (AMD EPYC).", "Together these used 12 vCPU-minutes."]}}